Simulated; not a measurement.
{"subject": "Segregation of Si to the Σ7 (321)[-111] symmetric tilt boundary of W (bcc)", "series": ["Guests at the Σ7 (321)[-111] symmetric tilt boundary of W (bcc), in which the guest changes", "Si at the grain boundaries of W (bcc), in which the boundary changes", "Si at the Σ7 (321)[-111] symmetric tilt boundary of bcc metals, in which the host changes"], "method": "Plane-wave PAW r²SCAN, at a cutoff of 330 eV, with no spin–orbit coupling, zero-point energy or entropy. The periodic cell has 150 sites and one guest for every 0.94 nm² of the boundary, 9.4 Å from its images. Its size is fixed, and its second boundary, whose atoms are held, is 13.0 Å away. The learned potential PET-MAD proposed forms at the boundary from 66 starts. r²SCAN relaxed 7 of those forms, mostly the likeliest to be lowest. The perfect crystal, in a cell of 128 sites, was searched likewise. The starts had the guest both on sites and in holes, and an atom that it replaces goes to the perfect crystal. A guest beside a vacancy wasn't tried, and a large one may lie lower there. Relaxations ran to 0.015 eV/Å, looser than the program's default, on 4 k-points with a Gaussian smearing of 0.25 eV. Each energy is a single point on 26 k-points, at a smearing of 0.15 eV, with a search for lower electronic states, extrapolated to no smearing. In those the program solves a few k-points and interpolates to the rest, which isn't its default, and the search's trials take a coarser mesh. The other cells' meshes are about as dense. The other methods are such single points on r²SCAN's lowest structures, scaled to their own volume of W: PBEsol (330 eV, lengths × 0.9952) and RPBE (330 eV, lengths × 1.0091). Neighbours are an element's atoms up to 1.25 times as far as its nearest. A segregation energy is a form's energy less that of the guest's lowest form in the perfect crystal, so a negative one means that the boundary binds it. Whether the guest would dissolve or precipitate isn't tested.", "known_errors": "In our tests on 14 cases in metals, twice the area moved the lowest segregation energy by 0.04 eV on average (6% of the mean size, and at most 0.20 eV), and the change in the work of separation by 0.05 eV on average (5% of the mean size, and at most 0.39 eV). Harder searches on other potentials found a form over 0.05 eV lower, in the bulk or at the boundary, in none of 40 random cases, and on the faces in 1 of 40.", "lab_check": "This sort missed its lab check, of segregation energies in metals. Differences between guests' enthalpies in one metal were off by 0.43 eV, or 139% of their measured size. The median of three of our higher-energy boundaries stood for a polycrystal. Ours is the lowest site's energy at 0 K, while a measurement is made hot, and averages over many sites.", "clean_boundary": {"method": "r²SCAN", "crystal": "bcc", "sigma": 7, "disorientation_deg": 38.21, "energy_J_m2": 2.531, "excess_volume_A": 0.29, "work_of_separation_J_m2": 5.1, "roomiest_hole_radius_A": 2.1, "roomiest_hole_radius_in_the_bulk_A": 1.77, "repeat_in_coincidence_cells": 1, "found_by": "A search of 3,081 trials on interatomic potentials, ranked by the learned PET-MAD, varied the grains' slide, the boundary's number of atoms and its repeat, at the crystal's composition. r²SCAN relaxed the lowest candidates, and this is the lowest of those that ended soundly, or the simplest that ties with it."}, "in_the_perfect_crystal": [{"form": "in place of W", "r²SCAN": {"site_without_the_guest": {"neighbours": "14 W at a mean 2.92 Å", "Voronoi_volume_A3": 15.9}, "guest_to_neighbours_A": {"W": [2.75, 2.75, 2.75, 2.75, 2.75, 2.75, 2.75, 2.75, 3.14, 3.14, 3.14, 3.14, 3.14, 3.14]}, "guest_Voronoi_volume_A3": 15.9, "largest_move_of_the_host_A": 0.03, "guest_Bader_charge_e": -0.4}}], "at_the_boundary": [{"form": "in place of W, 1.7 Å from the plane (the tightest site)", "such_places_per_nm2": 5.32, "r²SCAN": {"site_without_the_guest": {"neighbours": "11 W at a mean 2.81 Å", "Voronoi_volume_A3": 15.9}, "guest_to_neighbours_A": {"W": [2.53, 2.55, 2.68, 2.69, 2.7, 2.71, 2.79, 2.81, 2.96, 2.97, 3.07]}, "guest_Voronoi_volume_A3": 15.3, "largest_move_of_the_host_A": 0.12, "guest_Bader_charge_e": -0.5, "segregation_energy_eV": -1.31}}, {"form": "in place of W, 0.6 Å from the plane", "such_places_per_nm2": 5.32, "r²SCAN": {"site_without_the_guest": {"neighbours": "11 W at a mean 2.83 Å", "Voronoi_volume_A3": 16.1}, "guest_to_neighbours_A": {"W": [2.53, 2.57, 2.6, 2.7, 2.72, 2.75, 2.77, 2.84, 3.0, 3.02, 3.12]}, "guest_Voronoi_volume_A3": 15.4, "largest_move_of_the_host_A": 0.1, "guest_Bader_charge_e": -0.47, "segregation_energy_eV": -1.26}}, {"form": "interstitial, 0.6 Å from the plane", "such_places_per_nm2": 5.32, "r²SCAN": {"nearest_site_of_the_clean_cell_A": 1.81, "guest_to_neighbours_A": {"W": [2.29, 2.42, 2.48, 2.49, 2.58, 2.6, 2.65]}, "guest_Voronoi_volume_A3": 14.2, "largest_move_of_the_host_A": 0.49, "guest_Bader_charge_e": -0.38, "segregation_energy_eV": -0.91}}, {"form": "in place of W, 2.1 Å from the plane", "such_places_per_nm2": 5.32, "r²SCAN": {"site_without_the_guest": {"neighbours": "13 W at a mean 2.90 Å", "Voronoi_volume_A3": 16.1}, "guest_to_neighbours_A": {"W": [2.63, 2.67, 2.7, 2.74, 2.78, 2.79, 2.79, 2.8, 3.04, 3.05, 3.07, 3.15, 3.24]}, "guest_Voronoi_volume_A3": 15.8, "largest_move_of_the_host_A": 0.09, "guest_Bader_charge_e": -0.41, "segregation_energy_eV": -0.42}}, {"form": "in place of W, 0.7 Å from the plane", "such_places_per_nm2": 5.32, "r²SCAN": {"site_without_the_guest": {"neighbours": "13 W at a mean 2.95 Å", "Voronoi_volume_A3": 16.9}, "guest_to_neighbours_A": {"W": [2.66, 2.72, 2.76, 2.76, 2.79, 2.79, 2.84, 2.88, 3.05, 3.09, 3.26, 3.32, 3.32]}, "guest_Voronoi_volume_A3": 16.8, "largest_move_of_the_host_A": 0.09, "guest_Bader_charge_e": -0.5, "segregation_energy_eV": -0.38}}, {"form": "in place of W, 1.1 Å from the plane (the roomiest site)", "such_places_per_nm2": 5.32, "r²SCAN": {"site_without_the_guest": {"neighbours": "12 W at a mean 2.97 Å", "Voronoi_volume_A3": 18.3}, "guest_to_neighbours_A": {"W": [2.69, 2.7, 2.71, 2.73, 2.76, 2.82, 2.88, 3.08, 3.11, 3.14, 3.26, 3.35]}, "guest_Voronoi_volume_A3": 17.9, "largest_move_of_the_host_A": 0.09, "guest_Bader_charge_e": -0.44, "segregation_energy_eV": -0.22}}], "lowest_form": {"segregation_energy_eV": {"r²SCAN": -1.31, "PBEsol": -1.21, "RPBE": -1.19}, "agreement": "The methods agree on the sign. In r²SCAN, PBEsol and RPBE the boundary binds the guest. They span 0.12 eV, or 9% of the largest."}, "cohesion": {"method": "The cell is parted at the weakest cut that was found for the clean boundary (others may be as weak) by 13 Å of vacuum, with a dipole correction, and relaxed. The change in the work of separation is the guest's energy on the faces less that in its lowest form at the boundary (Rice and Wang's measure), so a positive one strengthens it and a negative one embrittles it. This is ideal brittle parting, with no plasticity, and it matters only as far as the guest gathers there. r²SCAN relaxed 3 of the potential's forms on the faces.", "lab_check": "This sort passed its lab check, of the sign of a guest's effect on cohesion in metals. Most of those measurements are loose, and the size of the change is unchecked.", "with_the_guest_in_its_lowest_form_on_or_just_under_either_face": {"form": "in place of W, in the outermost plane of a face", "r²SCAN": {"site_without_the_guest": {"neighbours": "8 W at a mean 2.82 Å"}, "guest_to_neighbours_A": {"W": [2.58, 2.68, 2.7, 2.73, 2.77, 2.95, 3.04, 3.05]}, "largest_move_of_the_host_A": 0.07, "guest_Bader_charge_e": -0.53, "change_in_work_function_eV": -0.01, "segregation_energy_eV": -2.3}, "change_in_work_of_separation_eV_per_guest": {"r²SCAN": -0.99, "PBEsol": -0.88, "RPBE": -0.9}, "at_this_coverage": {"r²SCAN": {"J_m2": -0.17, "percent_of_the_clean_work": -3.3}}, "agreement": "The methods agree on the sign. In r²SCAN, PBEsol and RPBE it lowers the work of separation of the boundary. They span 0.11 eV, or 11% of the largest."}, "with_the_guest_left_where_that_cut_finds_it": {"form": "in place of W, 0.7 Å beneath the outermost plane of a face, though open to the vacuum", "r²SCAN": {"site_without_the_guest": {"neighbours": "10 W at a mean 2.86 Å"}, "guest_to_neighbours_A": {"W": [2.66, 2.67, 2.71, 2.73, 2.73, 2.79, 3.02, 3.05, 3.14, 3.15]}, "largest_move_of_the_host_A": 0.08, "guest_Bader_charge_e": -0.44, "change_in_work_function_eV": -0.02, "segregation_energy_eV": -1.52}, "change_in_work_of_separation_eV_per_guest": {"r²SCAN": -0.21, "PBEsol": -0.18, "RPBE": -0.21}, "at_this_coverage": {"r²SCAN": {"J_m2": -0.04, "percent_of_the_clean_work": -0.7}}, "agreement": "The methods agree on the sign. In r²SCAN, PBEsol and RPBE it lowers the work of this parting, which isn't the easiest. They span 0.03 eV, or 14% of the largest."}}, "structure": {"about": "The lowest form at the boundary, relaxed in r²SCAN, in Å, from the guest outwards. The boundary is normal to z.", "cell": [[7.318, 6.846, 0.0], [-6.404, 6.846, 0.0], [0.0, 0.0, 25.992]], "atoms": "Si 0.00 0.00 0.00; W -0.80 -0.50 -2.35; W 1.11 -0.07 2.30; W -0.71 2.33 1.12; W -2.69 -0.02 0.01; W 1.07 1.99 -1.47; W 1.08 -2.45 -0.44; W 2.79 -0.03 0.05; W -1.60 -0.05 2.31; W -1.66 1.97 -1.46; W -1.64 -2.43 -0.45; W 1.93 -0.49 -2.33; W 2.03 2.35 1.12; W -0.68 -2.55 2.89; W 0.13 -2.92 -3.12; W 0.13 1.48 -4.01; W -3.54 -0.50 -2.38; W -3.45 2.34 1.13; W 2.08 -2.54 2.85; W -0.69 1.93 3.90; W 0.17 4.38 -0.48; W 3.86 -0.02 2.37; W 3.81 2.00 -1.47; W 3.83 -2.46 -0.49; W 0.19 -4.51 1.13; W 0.22 -0.55 4.74; W 2.04 1.92 3.90; W -4.37 -0.03 2.37; W -2.61 -2.92 -3.12; W -2.62 1.48 -4.01; W -4.40 -2.46 -0.49; W -0.78 3.92 -3.13; W 1.04 -0.98 -4.87; W -4.44 2.00 -1.47; W -0.77 -4.85 -1.47; W -3.42 -2.54 2.88; W 2.88 1.48 -4.01; W 2.89 -2.93 -3.12; W -1.70 -0.98 -4.87; W 4.69 -0.50 -2.35; W -2.55 -4.50 1.13; W 1.16 4.31 2.88; W 1.96 3.92 -3.13; W -1.57 4.31 2.86; W -5.41 -0.03 0.03; W -2.52 -0.55 4.76; W -3.42 1.92 3.91; W 5.57 -0.03 0.04; W 2.95 -0.55 4.77; W 3.78 -0.98 -4.86; W 0.23 -4.91 3.93; W 1.14 -2.96 5.54; W 4.79 1.93 3.93; W -1.61 -2.96 5.55; W -0.79 0.97 -6.53; W -4.45 -0.98 -4.87; W -0.79 -3.41 -5.69; W 1.14 1.43 6.43; W 1.04 3.43 -5.69; W -6.28 -0.50 -2.36; W 0.22 3.88 5.54; W 1.04 -5.36 -4.01; W -1.60 1.43 6.43; W -1.71 3.43 -5.69; W 1.95 0.97 -6.54; W -1.70 -5.36 -4.01; W 1.95 -3.41 -5.69; W 6.60 -0.02 2.37; W -5.27 -0.55 4.78; W -2.52 3.88 5.54; W -0.69 -1.02 7.28; W 2.97 3.88 5.54; W 5.70 -0.55 4.78; W -3.54 0.97 -6.54; W -3.53 -3.41 -5.69; W 0.13 -1.48 -7.43; W 0.12 5.86 -4.87; W 2.05 -1.01 7.28; W 3.88 1.44 6.44; W -4.34 1.44 6.44; W -2.62 -1.48 -7.44; W 2.87 -1.48 -7.43; W 4.70 0.97 -6.54; W -3.44 -1.02 7.28; W -0.69 -5.41 6.44; W 0.14 2.95 -8.20; W 4.79 -1.02 7.28; W 0.12 -5.87 -6.54; W 0.22 -3.44 8.10; W -0.69 3.40 8.10; W 0.22 0.95 8.96; W 2.05 3.40 8.10; W -2.60 2.95 -8.19; W 1.04 0.46 -9.06; W 1.06 -3.89 -8.20; W -2.52 -3.44 8.11; W 2.88 2.95 -8.20; W -0.79 5.37 -7.43; W -1.69 -3.89 -8.20; W -1.70 0.46 -9.06; W -5.36 -1.48 -7.43; W 2.97 -3.45 8.10; W -2.53 0.95 8.97; W 1.14 5.83 7.29; W 2.96 0.95 8.97; W 3.79 0.46 -9.06; W 1.12 -1.49 9.85; W -1.62 -1.49 9.84; W -4.44 0.46 -9.06; W -0.81 -1.91 -10.11; W -5.27 0.95 8.97; W 1.93 -1.91 -10.11; W 5.70 0.95 8.97; W 3.87 -1.49 9.85; W -4.36 -1.49 9.85; W -3.56 -1.91 -10.11; W -0.75 2.41 -10.61; W 1.99 2.41 -10.61; W 1.13 2.93 10.62; W -0.78 -6.39 -9.06; W -1.61 2.93 10.63; W 0.21 5.35 9.85; W 1.02 4.93 -10.11; W 4.68 -1.91 -10.11; W -0.70 -3.92 10.63; W -3.49 2.41 -10.61; W 0.17 -4.44 -10.61; W 2.05 -3.92 10.62; W -0.72 0.45 11.51; W 3.88 2.93 10.63; W 2.02 0.45 11.51; W -2.58 -4.44 -10.61; W 1.06 0.08 -11.88; W -1.68 0.08 -11.88; W -3.46 0.45 11.51; W 4.77 0.45 11.51; W 3.81 0.08 -11.88; W 0.17 -1.94 12.48; W -4.43 0.08 -11.88; W -2.58 -1.94 12.48; W 2.91 -1.94 12.48; W -6.21 0.45 11.51; W 0.25 2.48 -12.95; W -2.49 2.48 -12.95; W -0.75 4.91 12.48; W 2.99 2.48 -12.95; W 2.00 4.91 12.48; W 6.55 0.08 -11.88; W 1.16 -4.36 -12.95; W -1.58 -4.36 -12.95"}, "run_times": ["relaxations with the learned potential PET-MAD, which propose the guest's sites, 3 runs (128 to 150 atoms): 138 to 213 s each on 16 vCPUs (AMD EPYC, Intel Xeon).", "r²SCAN relaxation, 19 runs (128 to 151 atoms): 111 to 1,049 s each on 8 vCPUs (AMD EPYC, AMD EPYC 9755, Intel Xeon).", "r²SCAN single point, with a search for lower electronic states, in the DFT code, 3 runs (128 to 150 atoms): 31 to 60 s each on one H200.", "r²SCAN single point, with a search for lower electronic states, in the DFT code, 7 runs (128 to 151 atoms): 684 to 1,312 s each on 16 vCPUs (AMD EPYC, Intel Xeon).", "PBEsol stresses of the perfect crystal, for its lattice, in the DFT code (1 atoms): 4 s on 16 vCPUs (AMD EPYC).", "PBEsol single point, with a search for lower electronic states, in the DFT code (128 atoms): 212 s on 16 vCPUs (Intel Xeon).", "PBEsol single point, with a search for lower electronic states, in the DFT code, 2 runs (128 to 150 atoms): 14 to 29 s each on one H200.", "RPBE stresses of the perfect crystal, for its lattice, in the DFT code (1 atoms): 5 s on 16 vCPUs (AMD EPYC).", "RPBE single point, with a search for lower electronic states, in the DFT code (128 atoms): 123 s on 16 vCPUs (Intel Xeon).", "RPBE single point, with a search for lower electronic states, in the DFT code, 3 runs (128 to 150 atoms): 12 to 36 s each on one H200.", "PBEsol single point, with a search for lower electronic states, in the DFT code, 4 runs (150 atoms): 24 to 33 s each on one H100.", "RPBE single point, with a search for lower electronic states, in the DFT code, 3 runs (150 atoms): 22 to 34 s each on one H100.", "r²SCAN single point, with a search for lower electronic states, in the DFT code, 2 runs (150 atoms): 59 to 73 s each on one H100."]}